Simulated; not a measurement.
{"series": "Pairs of an interstitial H with a defect between the sites in silicon, at the charge -1", "what_changes": "the partner", "about": "These values are gathered from the members' own records, and the series may have further members that aren't given here. A pair of members is compared in the methods that have both. The methods disagree on it if two put it in opposite orders, each by more than any stated margin, and it's otherwise too close to tell if one is within that margin. Signs are counted likewise. A percentage is null where the mean size is within the margin. Agreement between methods doesn't show that they're right.", "quantities": [{"quantity": "the relaxation volume with the Fermi level tied to the valence band's edge, in Å³", "methods_and_checks": ["Plane-wave PAW DFT, from supercells' stresses, with each method on its own lattice. Against measurements, and as a share of their mean size, HSE06 missed the volumes of 12 dopants in Si, Ge, GaAs and diamond by 20% on average, the pressure shifts of 16 levels in Si, Ge, GaAs and InP by 19%, and the traceless dipoles of 6 defects in Si and diamond by 26%, with every clear sign right. Most of those levels' shifts are largely the band's own. No other host was checked, and so no oxide or nitride."], "members": [{"member": "an interstitial C", "HSE06": 5.9, "DD-r²SCAN": 6.3, "r²SCAN": 6.2}, {"member": "an interstitial O", "HSE06": 11.8, "DD-r²SCAN": 11.9, "r²SCAN": 11.8}], "agreement": {"margin": 0.7, "all methods": {"on_each_member's_sign": {"agree": 2, "disagree": 0}, "on_each_pair's_order": {"agree": 1, "disagree": 0}}, "DD-r²SCAN against HSE06": {"on_each_member's_sign": {"agree": 2, "disagree": 0}, "on_each_pair's_order": {"agree": 1, "disagree": 0}, "mean_difference": 0.25, "mean_absolute_difference_as_percent_of_the_mean_size": 2.8, "mean_absolute_difference_in_changes_between_members_as_percent_of_their_mean_size": 5.1}, "r²SCAN against HSE06": {"on_each_member's_sign": {"agree": 2, "disagree": 0}, "on_each_pair's_order": {"agree": 1, "disagree": 0}, "mean_difference": 0.15, "mean_absolute_difference_as_percent_of_the_mean_size": 1.7, "mean_absolute_difference_in_changes_between_members_as_percent_of_their_mean_size": 5.1}}}]}